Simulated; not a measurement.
{"property": "nucleation of a metal on a surface: a small cluster, flat against heaped", "metal": "Ta", "atoms": 3, "substrate": "bare α-Al₂O₃(0001)", "series": ["Ta clusters on bare α-Al₂O₃(0001), by the number of atoms", "Clusters of 3 atoms on bare α-Al₂O₃(0001), by the metal", "Clusters of 3 Ta atoms, by the substrate"], "slab": "The slab was cut from the bulk crystal, with 4 Al–O₃–Al layers, of which the lowest is held. Its back is bare and relaxed. Its cell has 140 atoms.", "method": "Plane-wave PAW DFT, with a dipole correction, a 2×2 k-mesh and 0.03 eV of Gaussian smearing, from which the energies are extrapolated to none. r²SCAN+rVV10 (cutoff 570 eV) chose the structures. PBEsol (510 eV) and rev-vdW-DF2 (510 eV) relaxed those again wherever they give a value, with no wider search. All are on r²SCAN+rVV10's lattice. In the DFT code each final energy had a search for lower electronic states with collinear spins, which doesn't try every magnetic order. There is no spin–orbit, zero-point or thermal term, and no vibrations were calculated. The free atom is in each method's lowest state, which needn't be the real atom's.", "search": "The learned potentials PET-MAD-S v1.6.0 and PET-OMat-S v1.0.0 (with D3) and a third one relaxed 390 random, grown and altered starts, and any that split or came within 4.3 Å of its periodic image was dropped. r²SCAN+rVV10 at 450 eV on a 1×1 k-mesh shifted off Γ began to relax 17 of their low structures, and went on with 5, of which 2 had the full settings. A potential also chose some of the relaxations' steps, but every structure here ends on DFT's own forces (at most 0.06 eV/Å, or 0.08 in the other relaxed methods).", "definitions": "A cluster is heaped if an atom sits on top of others, or stands over 1.2 Å above one and clearly further from the slab, so an upright one counts. Any other is called flat, and can be tilted, puckered or even three-dimensional. Either may be a saddle. One under which a bond of the slab has parted counts apart, as reacted. Reactions, alloying and defects weren't searched for. But for their difference, the energies are of the lower of flat and heaped, and a positive binding is a gain.", "known_errors": "This method missed our own marks against measurements. In r²SCAN+rVV10, dimers' binding on metals had a median error of 47% (0.09 eV; always guessing the measured median gives 34%), too strong in 6 of 14, with the right sign in 10 of 11 changes over 0.1 eV. Lone atoms' binding, nearly all on metals, had a median error of 26% (0.53 eV; always guessing the measured median gives 15%), too strong in 21 of 26, with the right sign in 48 of 62 changes over 0.1 eV. Whether the flat cluster of six is the lower gave the observed wetting in 50 of 59 pairs, and wrongly said 'wets' in 9 and 'does not wet' in 0, while guessing that metals alone are wetted gets 50. No nitride, silica or passivated face was among these. A search of twice the effort from another seed, on 25 random pairs of this sort, ended over 0.1 eV lower for 8 of 129 structures and as much higher for 1 (by at most 1.2 eV, or 11% of that one's binding against free atoms). It found 6 forms that the first hadn't, and missed 3. With a denser mesh (and a metal one layer thicker) or a wider sheet, the binding per atom of 12 clusters of four against free atoms moved by at most 0.09 eV (2%). Heaped less flat moved by at most 0.11 eV (10% of its mean size), but for one case whose new search missed the lowest heap, by 2.0 eV.", "energies_eV": {"heaped less flat, for the whole cluster (positive if flat is lower)": {"r²SCAN+rVV10": 2.4, "PBEsol": 2.95, "rev-vdW-DF2": 2.66}, "binding per atom, against lone adatoms": {"r²SCAN+rVV10": 1.58, "PBEsol": 1.89, "rev-vdW-DF2": 1.71}, "binding of the last atom, against a lone adatom": {"r²SCAN+rVV10": 2.95, "PBEsol": 3.45, "rev-vdW-DF2": 3.14}, "energy per atom over the bulk metal": {"r²SCAN+rVV10": 2.92, "PBEsol": 2.98, "rev-vdW-DF2": 2.8}, "binding per atom, against free atoms": {"r²SCAN+rVV10": 5.38, "PBEsol": 5.95, "rev-vdW-DF2": 5.45}}, "agreement_on_the_sign": {"heaped less flat, for the whole cluster (positive if flat is lower)": "all 3 methods agree", "binding per atom, against lone adatoms": "all 3 methods agree"}, "structures_in_r²SCAN+rVV10": {"surface_cell_ang": [[12.58, 0.0], [-6.29, 10.89]], "flat": {"shape": "planar", "raised_atoms": 0, "distances_between_neighbours_ang": [2.41, 2.5, 2.89], "each_atom's_nearest_in_the_slab_ang": ["O 2.25", "O 2.07, O 2.35", "O 2.05"], "heights_over_the_clean_slab's_highest_atom_but_H_ang": [2.03, 1.58, 1.69], "largest_move_of_a_slab_atom_but_H_ang": 0.56, "atoms'_Hirshfeld_moments_muB": [-0.4, 0.7, 0.6], "moment_of_the_cell_muB": 1.0, "highest_filled_and_lowest_empty_level_on_the_mesh_from_the_vacuum_eV": [-3.97, -2.93], "binding_within_the_cluster_lifted_off_and_frozen_eV": 8.58, "binding_of_that_frozen_cluster_to_the_slab_eV": 7.56, "distance_to_its_periodic_image_ang": 10.0, "atoms_from_its_middle_ang": ["Ta -0.47 -1.21 0.26", "Ta -1.10 1.17 -0.19", "Ta 1.56 0.05 -0.08"], "nearest_slab_atoms_ang": ["O 1.64 -0.68 -1.99", "O -0.26 1.33 -2.08", "O -0.99 -1.37 -1.92", "O -2.73 0.85 -1.84", "O 2.49 1.71 -1.89", "Al -2.61 -0.85 -1.27", "Al 1.01 2.45 -1.29", "Al 1.83 -2.41 -1.22", "O -1.89 3.25 -1.88", "Al -1.67 1.83 -3.21", "O 4.15 -0.27 -1.87", "Al 0.10 -0.28 -2.91", "O 0.61 -3.38 -1.96", "Al 2.79 0.27 -3.15"]}, "heaped": {"shape": "planar", "raised_atoms": 1, "distances_between_neighbours_ang": [2.41, 2.69], "each_atom's_nearest_in_the_slab_ang": ["O 2.14, O 2.24", "O 2.16, O 2.18, O 2.22", "Al 2.95"], "heights_over_the_clean_slab's_highest_atom_but_H_ang": [1.62, 1.37, 3.18], "largest_move_of_a_slab_atom_but_H_ang": 0.55, "bader_charge_e": 0.89, "atoms'_Hirshfeld_moments_muB": [1.6, -0.3, 1.7], "moment_of_the_cell_muB": 3.0, "highest_filled_and_lowest_empty_level_on_the_mesh_from_the_vacuum_eV": [-3.86, -2.93], "binding_within_the_cluster_lifted_off_and_frozen_eV": 6.06, "binding_of_that_frozen_cluster_to_the_slab_eV": 7.68, "distance_to_its_periodic_image_ang": 8.7, "atoms_from_its_middle_ang": ["Ta 0.72 2.17 -0.44", "Ta -0.33 -0.30 -0.69", "Ta -0.39 -1.87 1.13"], "nearest_slab_atoms_ang": ["O 1.94 1.79 -2.15", "O 0.99 -0.86 -2.30", "O -1.48 -1.27 -2.26", "O -0.66 1.09 -2.39", "O 0.20 3.61 -2.07", "Al 2.28 0.12 -1.52", "Al 0.51 2.18 -3.24", "Al -2.16 1.71 -1.55", "Al -1.21 -2.92 -1.51", "Al -0.39 -0.38 -3.61"]}}, "lone_adatom": {"binding_against_the_free_atom_eV": {"r²SCAN+rVV10": 3.8, "PBEsol": 4.06, "rev-vdW-DF2": 3.75}, "in_r²SCAN+rVV10": {"each_atom's_nearest_in_the_slab_ang": ["O 2.08, O 2.15, O 2.15"], "heights_over_the_clean_slab's_highest_atom_but_H_ang": [1.36], "largest_move_of_a_slab_atom_but_H_ang": 0.6, "bader_charge_e": 0.73, "atoms'_Hirshfeld_moments_muB": [1.3], "moment_of_the_cell_muB": 1.0, "highest_filled_and_lowest_empty_level_on_the_mesh_from_the_vacuum_eV": [-4.2, -3.07]}}, "free_atom's_unpaired_electrons": {"r²SCAN+rVV10": 3.0, "PBEsol": 3.0, "rev-vdW-DF2": 3.0, "HSE06+D3(BJ)": 3.0}, "bulk_metal_cohesive_energy_eV": {"r²SCAN+rVV10": 8.3, "PBEsol": 8.93, "rev-vdW-DF2": 8.26}, "clean_slab_in_r²SCAN+rVV10": {"band_edges_from_the_vacuum_on_a_3x3_mesh_through_Gamma_eV": [-6.64, -1.28]}, "other_runs": "Those of the lone adatom, the clean slab and the other references are in this pair's record of two atoms, and each smaller cluster's in its own.", "run_times": ["relaxations with a learned potential, and not DFT, 4 runs (143 atoms): 1 to 22 s each on one shared H100.", "search for a cluster's structures on the learned potential PET-MAD-S v1.6.0 (143 atoms): 1,062 s on 8 vCPUs (AMD EPYC).", "search for a cluster's structures on the learned potential PET-OMat-S v1.0.0 (143 atoms): 1,587 s on 8 vCPUs (AMD EPYC).", "r²SCAN+rVV10 points of a first look at a cluster, in the DFT code, 10 runs (143 atoms): 230 to 553 s each on 8 vCPUs (AMD EPYC).", "r²SCAN+rVV10 points of a first look at a cluster (first steps chosen on PET-MAD-S v1.6.0, corrected to them), in the DFT code, 2 runs (143 atoms): 529 to 720 s each on 8 vCPUs (AMD EPYC).", "r²SCAN+rVV10 points of a first look at a cluster (first steps chosen on PET-OMat-S v1.0.0, corrected to them), in the DFT code, 5 runs (143 atoms): 286 to 581 s each on 8 vCPUs (AMD EPYC).", "r²SCAN+rVV10 points that relax a cluster (first steps chosen on PET-OMat-S v1.0.0, corrected to them), in the DFT code, 3 runs (143 atoms): 434 to 1,767 s each on 8 vCPUs (AMD EPYC).", "r²SCAN+rVV10 points that relax a cluster, in the DFT code, 2 runs (143 atoms): 202 to 477 s each on 8 vCPUs (AMD EPYC).", "r²SCAN+rVV10 points that relax a cluster, with the search for lower states, in the DFT code, 2 runs (143 atoms): 602 to 917 s each on 16 vCPUs (AMD EPYC).", "PBEsol points that relax a cluster, with the search for lower states, in the DFT code, 2 runs (143 atoms): 463 to 475 s each on 16 vCPUs (AMD EPYC).", "rev-vdW-DF2 points that relax a cluster, with the search for lower states, in the DFT code, 2 runs (143 atoms): 372 to 904 s each on 16 vCPUs (AMD EPYC).", "r²SCAN+rVV10 single points of a cluster lifted off its slab, with the search for lower states, in the DFT code, 2 runs (3 atoms): 274 to 464 s each on 8 vCPUs (AMD EPYC)."]}